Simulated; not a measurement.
{"material": "Pm-3m Ba₃SnO(111) on Pmn2₁ Ag₃PS₄(010)", "family": "metals on semiconductors and insulators", "design": {"substrate": "Ag3PS4", "film": "Ba3SnO", "fit": 1}, "method": "One abrupt interface between two stoichiometric slabs in vacuum, at 0 K, with the film strained to the substrate. Indices are on the axes of each space group's standard setting. Each crystal was relaxed beforehand in r²SCAN+rVV10 in VASP. The learned potential PET-MAD ranked its faces and endings, and with D3 chose the arrangement, and but for magnetic metals and some other magnets set the film's thinning and inner displacements and each slab's far face, which DFT holds as they are. r²SCAN+rVV10 in our DFT code (PAW, 480 eV, dipole correction) relaxed up to 6 Å on each side of the interface, and the same atoms of each slab alone, for up to three pairs of endings. The values are those of the pair with the highest work of separation less the cost of its two cuts, which is the potential's less what the bare slabs gain in DFT. Band edges are those of the unstrained bulk crystals in HSE06, plus any spin–orbit shift from r²SCAN in VASP, lined up by the atoms' potentials in each slab's middle, and followed to the interface along any field there.", "check_against_measurements": {"summary": "The barriers were compared with published measurements on 249 pairs, whatever face was measured and with a pair's two barriers related by its measured gap, and were 0.45 eV off for electrons and 0.53 for holes (root mean square), with the largest misses on wide gaps. Their differences between two substrates under one metal beat predicting none, though for electrons only narrowly without the gaps of over 5 eV, but those between two metals on one substrate didn't: they were 0.44 eV off against 0.38, though 70% of those measured at 0.2 eV or more had the right sign. The works were compared with those of 62 pairs, mostly from liquid drops on ceramics or glass and then raised by 28% (the median by which the solid metals' calculated surface energies exceed their liquids' measured surface tensions), and were 0.76 J/m² too high on average, most of all on nitrides, SiC and diamond, and their differences were worse than predicting none (1.04 against 0.54 J/m²). The dipole is unchecked. Where two metals' barriers were calculated to differ by 0.65 eV or more, the measured difference was typically a third of that, so a ranking of metals is the calculation's, and may not hold in real contacts. The 25 electron barriers that were calculated at 0.6 eV or less, with 1.5 eV or more for holes, were 0.5 eV too low on average. About a fifth of the library was added after this comparison: most of its magnets, ordered alloys and semimetals, every crystal of over 24 atoms, and those with Pr, Nd or a noble gas. Eleven electron barriers with those metals, seven of them Cr's, were then 0.77 eV off, or 0.43 without Cr on BN, which was 2.2 eV too low. Three more were stopped unfinished.", "properties": {"electron barrier": {"bar": "missed, with an error in a change of substrate of 0.63 eV, against a bar of 0.40 and 1.31 for predicting no change", "least_change_taken_as_resolved": "0.65 eV"}, "hole barrier": {"bar": "missed, with an error in a change of substrate of 0.80 eV, against a bar of 0.40 and 1.71 for predicting no change", "least_change_taken_as_resolved": "0.8 eV"}}, "failed": {"a barrier's change between two metals on one substrate": "an error of 0.44 eV, against a bar of 0.40 and 0.38 for predicting no change", "work of separation": "an error in a change of 1.04 J/m², against a bar of 0.45 and 0.54 for predicting no change"}}, "known_limit": "Against measurements of liquid metals on crystals with a gap, this method's works of separation did worse than predicting no change. They are those of ideal, clean faces, and can be many times the measured ones, above all on diamond, SiC and nitrides.", "warnings": ["Nothing tests how far the two crystals would react in time, or whether this interface could be grown. Other faces, endings or oxygen contents can give very different values."], "caution": "Some of these results are doubtful; see the notes after them.", "substrate": {"formula": "Ag3PS4", "space_group": "Pmn2_1", "lattice_lengths_A": [7.557, 6.855, 6.489], "face": "(010)", "cells_in_the_ending": 1, "outer_planes_before_relaxing": "S₂, Ag₂ at 0.3 Å, PS at 1.0 Å, Ag at 1.4 Å", "on_the_relaxed_bare_face": "each element's outermost atom lies at a depth of 0.0 Å for S, 1.0 Å for Ag and 1.0 Å for P", "hse06_gap_eV": 2.3, "r2scan_rvv10_gap_without_spin_orbit_coupling_eV": 1.55, "spin_orbit_coupling_included": true, "bare_ionisation_energy_eV": 6.17, "bare_electron_affinity_eV": 3.88}, "film": {"formula": "Ba3SnO", "space_group": "Pm-3m", "lattice_lengths_A": [5.438, 5.438, 5.438], "face": "(111)", "cells_in_the_ending": 1, "outer_planes_before_relaxing": "Ba₃Sn, O at 1.6 Å", "on_the_relaxed_bare_face": "each element's outermost atom lies at a depth of 0.0 Å for Ba, 0.1 Å for Sn and 1.4 Å for O", "note": "The lattice lengths are the unstrained crystal's, and the bare levels the strained film's.", "bare_work_function_eV": 2.59}, "fit": "2 cells of Ba₃SnO(111) on 2 of Ag₃PS₄(010), with [10-1] along [100], in 98.1 Å² and 168 atoms; the film is strained by −1.7% and −2.6% in the plane and +1.5% along its normal", "values": {"electron_barrier_eV": 0.82, "hole_barrier_eV": 1.47, "work_of_separation_J_per_m2": 1.51, "shortest_distance_across_A": 2.62, "interface_dipole_eV": -2.11}, "standard_errors": {"electron_barrier_eV": 0.09, "hole_barrier_eV": 0.09, "interface_dipole_eV": 0.09}, "definitions": {"electron_barrier_eV": "The substrate's conduction edge less the Fermi level.", "hole_barrier_eV": "The Fermi level less the substrate's valence edge.", "work_of_separation_J_per_m2": "The energy to part the interface into two relaxed slabs, with the film still strained.", "shortest_distance_across_A": "The shortest distance between an atom of the substrate and one of the film.", "interface_dipole_eV": "How far joining raises the film's levels against the substrate's, from where a common vacuum level puts them.", "standard_errors": "Rough allowances for tied endings, a field in a slab, charge in r²SCAN's bands or a semimetal's gap on the k-mesh. They aren't statistical, and leave out the method's own error."}, "search": ["the learned potential PET-MAD, with D3's dispersion, relaxed 32 placings of 2 pairs of endings, and has a work of separation of 1.31 J/m² for this one", "Ag₃PS₄ ends, before relaxing and in one cell of its face, in S₂, Ag₂ at 0.3 Å, PS at 1.0 Å, Ag at 1.4 Å", "Ba₃SnO ends, before relaxing and in one cell of its face, in Ba₃Sn, O at 1.6 Å"], "other_endings": ["in the same DFT with Ba₃SnO ending in O, Ba₃Sn at 1.6 Å, which ranks 0.38 J/m² behind: electron barrier 0.46 eV, hole barrier 1.83 eV, dipole −1.80 eV and work of separation 1.12 J/m², with a bare work function of 2.54 eV for Ba₃SnO and O–Ag nearest across (its joined cell's furthest atom, of Ag, moved 0.89 Å)"], "bonding": "shortest distance across 2.62 Å (Sn–Ag, the film's atom first); contacts within 1.17 times their covalent radii and 0.7 Å of both atoms' shortest: Sn–Ag 3.1 per nm² at 2.62–2.91 Å, Ba–S 12.2 per nm² at 2.92–3.56 Å, Ba–P 1.0 per nm² at 3.09 Å, Ba–Ag 3.1 per nm² at 3.38–3.42 Å", "structure": {"cell_A": [[0.0, 7.557, 0.0], [-12.977, 0.0, 0.0], [0.0, 0.0, 51.84]], "symbols": "S S Ag Ag P S Ag S S Ag S P Ag Ag S S S S Ag Ag P S Ag S S Ag S P Ag Ag S S S S Ag Ag P S Ag S S Ag S P Ag Ag S S S S Ag Ag P S Ag S S Ag S P Ag Ag S S S S Ag Ag P S Ag S S Ag S P Ag Ag S S S S Ag Ag P S Ag S S Ag S P Ag Ag S S S S Ag Ag P S Ag S S Ag S P Ag Ag S S S S Ag Ag P S Ag S S Ag S P Ag Ag S S O Ba Ba Ba Sn O Ba Ba Ba Sn O Ba Ba Ba Sn O Ba Ba Ba Sn O Ba Ba Ba Sn O Ba Ba Ba Sn O Ba Ba Ba Sn O Ba Ba Ba Sn", "substrate_atoms": 128, "positions_from_the_learned_potential_A": [[-0.43, 2.12, 6.72], [-0.43, 5.45, 6.73], [-2.63, 1.74, 7.7], [-2.64, 5.8, 7.71], [-6.31, 3.78, 7.76], [-4.26, 3.77, 7.76], [-0.17, 0.01, 8.18], [-4.0, 7.56, 8.77], [-0.71, 3.78, 9.66], [-3.37, 3.78, 10.16], [-1.02, 7.55, 10.6], [-3.07, 7.56, 10.62], [-6.16, 2.18, 11.27], [-6.16, 5.37, 11.27], [-3.71, 1.68, 11.63], [-3.71, 5.88, 11.63], [-0.47, 2.1, 13.76], [-0.47, 5.45, 13.76], [-2.91, 1.69, 14.07], [-2.91, 5.87, 14.07], [-6.32, 3.78, 14.78], [-4.28, 3.78, 14.8], [-0.02, 0.0, 15.12], [-3.94, 0.0, 15.6], [-0.7, 3.78, 16.64], [-3.27, 3.78, 17.12], [-1.04, 0.0, 17.44], [-3.08, 0.0, 17.46], [-6.15, 2.09, 18.16], [-6.15, 5.47, 18.16], [-3.71, 1.68, 18.48], [-3.71, 5.88, 18.48], [-0.47, 2.1, 20.61], [-0.47, 5.45, 20.61], [-2.91, 1.69, 20.93], [-2.91, 5.87, 20.93], [-6.32, 3.78, 21.63], [-4.28, 3.78, 21.65], [-0.02, 0.0, 21.97], [-3.94, 0.0, 22.45], [-0.7, 3.78, 23.5], [-3.27, 3.78, 23.98], [-1.04, 0.0, 24.29], [-3.08, 0.0, 24.31], [-6.15, 2.09, 25.02], [-6.15, 5.47, 25.02], [-3.71, 1.68, 25.34], [-3.71, 5.88, 25.34], [-0.47, 2.1, 27.46], [-0.47, 5.45, 27.46], [-2.93, 1.55, 27.78], [-2.91, 5.98, 27.76], [-6.3, 3.78, 28.51], [-4.25, 3.78, 28.46], [-0.26, 0.01, 28.83], [-4.01, 7.51, 29.39], [-0.68, 3.77, 30.38], [-3.3, 3.55, 30.77], [-1.06, 0.34, 31.28], [-3.09, 7.53, 31.2], [-5.71, 4.13, 32.48], [-7.07, 6.46, 32.92], [-3.99, 1.57, 32.28], [-3.42, 5.76, 32.2], [-6.92, 2.12, 6.72], [-6.92, 5.45, 6.73], [-9.12, 1.74, 7.7], [-9.13, 5.8, 7.71], [-12.8, 3.78, 7.76], [-10.75, 3.77, 7.76], [-6.66, 0.01, 8.18], [-10.49, 7.56, 8.77], [-7.2, 3.78, 9.66], [-9.86, 3.78, 10.16], [-7.51, 7.55, 10.6], [-9.56, 7.56, 10.62], [-12.65, 2.18, 11.27], [-12.65, 5.37, 11.27], [-10.2, 1.68, 11.63], [-10.2, 5.88, 11.63], [-6.96, 2.1, 13.76], [-6.96, 5.45, 13.76], [-9.4, 1.69, 14.07], [-9.4, 5.87, 14.07], [-12.81, 3.78, 14.78], [-10.77, 3.78, 14.8], [-6.51, 0.0, 15.12], [-10.43, 0.0, 15.6], [-7.19, 3.78, 16.64], [-9.75, 3.78, 17.12], [-7.53, 0.0, 17.44], [-9.57, 0.0, 17.46], [-12.64, 2.09, 18.16], [-12.64, 5.47, 18.16], [-10.2, 1.68, 18.48], [-10.2, 5.88, 18.48], [-6.96, 2.1, 20.61], [-6.96, 5.45, 20.61], [-9.4, 1.69, 20.93], [-9.4, 5.87, 20.93], [-12.81, 3.78, 21.63], [-10.77, 3.78, 21.65], [-6.51, 0.0, 21.97], [-10.43, 0.0, 22.45], [-7.19, 3.78, 23.5], [-9.75, 3.78, 23.98], [-7.53, 0.0, 24.29], [-9.57, 0.0, 24.31], [-12.64, 2.09, 25.02], [-12.64, 5.47, 25.02], [-10.2, 1.68, 25.34], [-10.2, 5.88, 25.34], [-6.96, 2.1, 27.46], [-6.96, 5.45, 27.46], [-9.4, 1.64, 27.75], [-9.38, 5.99, 27.77], [-12.79, 3.77, 28.48], [-10.75, 3.8, 28.45], [-6.58, 7.54, 28.74], [-10.58, 0.03, 29.26], [-7.05, 3.78, 30.42], [-9.57, 3.83, 30.65], [-7.64, 0.27, 31.03], [-9.67, 0.16, 31.08], [-0.01, 2.57, 32.54], [-12.63, 5.85, 31.13], [-10.36, 1.79, 32.12], [-10.35, 5.96, 32.16], [-3.95, 1.74, 45.12], [-2.86, 7.38, 44.44], [-6.15, 1.74, 44.4], [-2.86, 3.66, 44.42], [-6.12, 5.53, 43.98], [-1.79, 5.53, 42.55], [-0.72, 3.66, 41.06], [-3.95, 5.53, 41.07], [-0.72, 7.42, 41.07], [-3.96, 1.75, 40.93], [-6.12, 5.53, 39.42], [-5.09, 3.57, 37.92], [-1.82, 1.9, 37.96], [-4.94, 7.34, 37.93], [-1.77, 5.53, 37.74], [-3.97, 1.72, 36.06], [-2.66, 7.52, 34.74], [-12.6, 5.46, 34.65], [-2.88, 3.61, 34.56], [-6.04, 5.29, 35.03], [-10.44, 5.52, 45.12], [-9.34, 3.61, 44.44], [-12.64, 5.52, 44.4], [-9.34, 7.43, 44.42], [-12.61, 1.75, 43.98], [-8.28, 1.75, 42.55], [-7.21, 7.44, 41.06], [-10.43, 1.75, 41.07], [-7.21, 3.64, 41.07], [-10.45, 5.53, 40.93], [-12.61, 1.75, 39.42], [-11.66, 7.4, 37.92], [-8.31, 5.57, 37.89], [-11.39, 3.61, 37.89], [-8.24, 1.71, 37.75], [-10.47, 5.59, 35.98], [-9.27, 3.89, 34.34], [-6.09, 1.54, 34.71], [-9.6, 0.13, 34.8], [-12.65, 1.89, 35.11]], "relaxed_positions_A": [[-0.43, 2.12, 6.72], [-0.43, 5.45, 6.73], [-2.63, 1.74, 7.7], [-2.64, 5.8, 7.71], [-6.31, 3.78, 7.76], [-4.26, 3.77, 7.76], [-0.17, 0.01, 8.18], [-4.0, 7.56, 8.77], [-0.71, 3.78, 9.66], [-3.37, 3.78, 10.16], [-1.02, 7.55, 10.6], [-3.07, 7.56, 10.62], [-6.16, 2.18, 11.27], [-6.16, 5.37, 11.27], [-3.71, 1.68, 11.63], [-3.71, 5.88, 11.63], [-0.47, 2.1, 13.76], [-0.47, 5.45, 13.76], [-2.91, 1.69, 14.07], [-2.91, 5.87, 14.07], [-6.32, 3.78, 14.78], [-4.28, 3.78, 14.8], [-0.02, 0.0, 15.12], [-3.94, 0.0, 15.6], [-0.7, 3.78, 16.64], [-3.27, 3.78, 17.12], [-1.04, 0.0, 17.44], [-3.08, 0.0, 17.46], [-6.15, 2.09, 18.16], [-6.15, 5.47, 18.16], [-3.71, 1.68, 18.48], [-3.71, 5.88, 18.48], [-0.47, 2.1, 20.61], [-0.47, 5.45, 20.61], [-2.91, 1.69, 20.93], [-2.91, 5.87, 20.93], [-6.32, 3.78, 21.63], [-4.28, 3.78, 21.65], [-0.02, 0.0, 21.97], [-3.94, 0.0, 22.45], [-0.7, 3.78, 23.5], [-3.27, 3.78, 23.98], [-1.04, 0.0, 24.29], [-3.08, 0.0, 24.31], [-6.15, 2.09, 25.02], [-6.15, 5.47, 25.02], [-3.71, 1.68, 25.34], [-3.71, 5.88, 25.34], [-0.47, 2.1, 27.46], [-0.47, 5.45, 27.46], [-2.96, 1.46, 27.88], [-2.96, 5.97, 27.8], [-6.29, 3.79, 28.54], [-4.23, 3.75, 28.42], [-0.15, 0.0, 28.79], [-3.74, 7.4, 29.68], [-0.69, 3.75, 30.34], [-3.32, 3.08, 30.68], [-0.68, 0.17, 31.28], [-2.72, 7.33, 31.54], [-5.47, 4.51, 32.66], [-6.87, 6.82, 32.85], [-4.53, 2.17, 32.65], [-2.72, 5.36, 32.32], [-6.92, 2.12, 6.72], [-6.92, 5.45, 6.73], [-9.12, 1.74, 7.7], [-9.13, 5.8, 7.71], [-12.8, 3.78, 7.76], [-10.75, 3.77, 7.76], [-6.66, 0.01, 8.18], [-10.49, 7.56, 8.77], [-7.2, 3.78, 9.66], [-9.86, 3.78, 10.16], [-7.51, 7.55, 10.6], [-9.56, 7.56, 10.62], [-12.65, 2.18, 11.27], [-12.65, 5.37, 11.27], [-10.2, 1.68, 11.63], [-10.2, 5.88, 11.63], [-6.96, 2.1, 13.76], [-6.96, 5.45, 13.76], [-9.4, 1.69, 14.07], [-9.4, 5.87, 14.07], [-12.81, 3.78, 14.78], [-10.77, 3.78, 14.8], [-6.51, 0.0, 15.12], [-10.43, 0.0, 15.6], [-7.19, 3.78, 16.64], [-9.75, 3.78, 17.12], [-7.53, 0.0, 17.44], [-9.57, 0.0, 17.46], [-12.64, 2.09, 18.16], [-12.64, 5.47, 18.16], [-10.2, 1.68, 18.48], [-10.2, 5.88, 18.48], [-6.96, 2.1, 20.61], [-6.96, 5.45, 20.61], [-9.4, 1.69, 20.93], [-9.4, 5.87, 20.93], [-12.81, 3.78, 21.63], [-10.77, 3.78, 21.65], [-6.51, 0.0, 21.97], [-10.43, 0.0, 22.45], [-7.19, 3.78, 23.5], [-9.75, 3.78, 23.98], [-7.53, 0.0, 24.29], [-9.57, 0.0, 24.31], [-12.64, 2.09, 25.02], [-12.64, 5.47, 25.02], [-10.2, 1.68, 25.34], [-10.2, 5.88, 25.34], [-6.96, 2.1, 27.46], [-6.96, 5.45, 27.46], [-9.38, 1.77, 27.75], [-9.37, 5.92, 27.77], [-12.81, 3.75, 28.48], [-10.75, 3.82, 28.49], [-6.18, 7.53, 28.66], [-10.46, 0.06, 29.24], [-6.95, 3.95, 30.44], [-9.45, 3.83, 30.67], [-7.5, 0.47, 30.87], [-9.48, 0.24, 31.03], [-0.04, 2.53, 32.53], [-12.2, 5.64, 30.9], [-10.3, 1.81, 32.1], [-10.06, 6.02, 32.14], [-4.37, 1.93, 45.18], [-3.28, 7.57, 44.5], [-6.58, 1.93, 44.46], [-3.28, 3.84, 44.47], [-6.54, 5.71, 44.04], [-2.21, 5.71, 42.6], [-1.14, 3.84, 41.12], [-4.37, 5.72, 41.13], [-1.14, 7.6, 41.13], [-4.38, 1.94, 40.98], [-6.54, 5.71, 39.48], [-5.41, 3.81, 37.98], [-2.21, 1.85, 37.96], [-5.41, 7.6, 37.96], [-2.19, 5.71, 37.88], [-4.43, 1.92, 36.28], [-3.52, 7.55, 34.51], [-12.97, 5.99, 34.18], [-3.03, 3.68, 34.85], [-6.51, 5.61, 35.14], [-10.86, 5.71, 45.18], [-9.77, 3.79, 44.5], [-13.06, 5.71, 44.46], [-9.77, 7.62, 44.47], [-13.03, 1.93, 44.04], [-8.7, 1.94, 42.6], [-7.63, 7.62, 41.12], [-10.86, 1.94, 41.13], [-7.63, 3.82, 41.13], [-10.87, 5.72, 40.98], [-13.03, 1.94, 39.48], [-12.0, 7.61, 37.89], [-8.69, 5.66, 37.97], [-11.98, 3.91, 37.88], [-8.71, 1.95, 37.88], [-10.87, 5.77, 35.95], [-9.81, 3.94, 34.56], [-6.51, 2.05, 34.79], [-9.73, 0.18, 34.87], [-12.94, 1.99, 35.15]], "largest_force_eV_per_A": 0.036}, "notes_on_the_results": {"warnings": ["Ba₃SnO has few states at its Fermi level, which its faces, strain or doping can therefore move, and it's calculated without spin–orbit coupling. On this k-mesh its slab shows a gap of 0.18 eV, within which that level is unsure, and the standard errors allow half of it.", "The joined cell has rearranged, moving an atom of Ag in Ag₃PS₄ by 2.6 Å, and another search could end elsewhere.", "The crystals have begun to react or mix, and the values include that. These atoms have lost at least half of their shortest bonds to their own crystal, and are bonded to the other: 1 Ag of Ag₃PS₄ (from S to Sn) and 1 S of Ag₃PS₄ (from P to Ba)."]}, "run_times": ["structure search with the learned potential PET-MAD and D3 (168 atoms): 510 s on 16 vCPUs (AMD EPYC).", "r²SCAN+rVV10 potentials and edges of a bulk crystal in our DFT code (16 atoms): 18 s on 16 vCPUs (Intel Xeon).", "HSE06 band edges of a bulk crystal in our DFT code (16 atoms): 8 s on 16 vCPUs (AMD EPYC).", "r²SCAN+rVV10 relaxation of a slab in our DFT code, 2 runs (128 to 168 atoms): 140 to 1,365 s each on 16 vCPUs (AMD EPYC).", "r²SCAN+rVV10 single point of a slab in our DFT code, 3 runs (128 to 168 atoms): 239 to 537 s each on 60 vCPUs (Intel Xeon).", "r²SCAN+rVV10 relaxation of a slab in our DFT code, 3 runs (40 to 168 atoms): 154 to 2,416 s each on 16 vCPUs (AMD EPYC, Intel Xeon).", "r²SCAN+rVV10 single point of a slab in our DFT code, 2 runs (40 atoms): 223 to 260 s each on 16 vCPUs (AMD EPYC).", "r²SCAN+rVV10 single point of a slab in our DFT code (168 atoms): 2,820 s on 60 vCPUs (Intel Xeon)."]}